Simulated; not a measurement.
{"formula": "Cs2Tl2PtO6", "space_group": "C2/m", "property": "effective masses", "method": {"name": "r²SCAN without spin–orbit coupling or phonons, as the bare bands' conductivity masses, averaged over each edge's carriers at 300 K", "program": "The DFT code and BoltzTraP2 26.3.1", "known_error": "In our tests against HSE06 with spin–orbit coupling, r²SCAN's mean masses were 8% off for the electrons of 12 semiconductors and 13% off for the holes of nine, which were mostly too light."}, "notes": ["A carrier's mass is the harmonic mean over directions.", "The distance to the next band is the least at one k-point, among the states within 0.1 eV of the edge.", "Spin–orbit coupling on its heavy atoms can change the masses markedly.", "Coordinates of k are in the reciprocal axes of the conventional cell.", "The remaining notes are on the crystal's structure and ground state.", "In our tests on compounds of Rh, Ir, Pd, Pt or Au with oxygen or a halogen, the gap in r²SCAN was typically 30 to 50% narrower than HSE06's, which may itself be too wide."], "structure": {"cell": {"a": 5.912, "b": 10.099, "c": 7.042, "beta": 106.56}, "sites": [["Cs", "4g", 0, 0.1684, 0], ["Tl", "4h", 0, 0.3346, 0.5], ["Pt", "2c", 0, 0, 0.5], ["O", "4i", 0.2388, 0, 0.3438], ["O", "8j", 0.2006, 0.1474, 0.6576]], "relaxed_in": "r²SCAN", "starting_structure": "a guess, made by putting other elements into another crystal's structure, and relaxing or resizing it with learned potentials"}, "values": {"electron_mass_mₑ": 0.67, "electron_masses_by_direction_mₑ": {"at 7° from c": 0.57, "at 7° from the normal to the bc plane": 0.73, "along b": 0.74}, "electron_density_of_states_mass_mₑ": 0.65, "effective_density_of_conduction_states_at_300_K_per_cm3": 1.3e+19, "conduction_bottom_at": "Γ", "distance_to_the_next_conduction_band_eV": 1.62, "hole_mass_mₑ": 2.7, "hole_masses_by_direction_mₑ": {"along b": 1.5, "at 10° from a": 3.1, "at 10° from the normal to the ab plane": 9.2}, "hole_density_of_states_mass_mₑ": 6.0, "effective_density_of_valence_states_at_300_K_per_cm3": 3.7e+20, "valence_top_at": "zone-boundary point k = (0, 1, 0.5)", "distance_to_the_next_valence_band_eV": 0.01}, "ground_state": {"method": "r²SCAN", "program": "dft", "energy_above_hull_meV_per_atom": 0, "magnetic_order": "none"}, "run_times": {"this_property": ["r²SCAN single point with band energies, 2 runs (11 atoms, 48 k-points): 13 s (bands at 10 k-points) and 16 s (bands at 77 k-points) on 4 vCPUs (Intel Xeon).", "r²SCAN single point with band energies, 4 runs (11 atoms, 48 k-points): from 8 s (bands at 320 k-points) to 11 s (bands at 260 k-points) on 16 vCPUs, summing to 36 s.", "BoltzTraP2, band interpolation and Boltzmann transport (11 atoms, 3 bands, 600 irreducible k-points): 32 s on 4 vCPUs (AMD EPYC).", "Together these used 14 vCPU-minutes."]}}